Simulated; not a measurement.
{"film": "amorphous In–Ti oxide (In:Ti = 5:1)", "defect": "one H in an oxygen vacancy", "series": "Single H atoms in oxygen vacancies in amorphous In–Ti oxide (In:Ti = 5:1), from site to site", "method": "Plane-wave PAW DFT in our DFT code, at the one k-point (¼, ¼, ¼) and at the film's own fixed lattice. r²SCAN found the structures, with the middle of a smooth cutoff at 330 eV in the searches and then at 540 eV. HSE06, DD-PBE0 and HISS are single points at those structures, at 510 eV. DD-PBE0 has 1/ε∞ = 0.24 of exact exchange, by the film's calculated ε∞, and HISS is a double range-separated hybrid. An even number of electrons was relaxed without spin, and then tested for a lower magnetic state in r²SCAN, but in the hybrids' single points only at saddles with a narrow gap, and where Ti has about a fifth or more of r²SCAN's highest filled level. \"HSE06, relaxed\" is no single point, but has each structure converged again in HSE06. At each charge DFT relaxed starting structures about the site, and for a full shell that stayed there a learned potential proposed more. The lowest form at the site was taken, which needn't be the lowest in the cell. Where hops were searched, it then settled, step by step, into any lower minimum that it reaches with its electrons kept, either over less than 0.2 eV or, if that minimum is no hop away, by a way no higher than its lowest hop. Values are for the settled form unless they say otherwise. No search was made for single electrons on one or two Ti ions, which r²SCAN may not hold. Only forms with the H on metal were searched, and a hydroxyl beside trapped electrons may lie lower, as one did by 1.1 eV in r²SCAN in a cell of amorphous SnO₂. Further electrons count as the defect's if a metal within 4.2 Å of the H has a good share of them, so their trap may be a new bond beside it. Some starts at −1 moved metals, an O or the H by 1 to 3 Å to make room for one, and how fast such a form arises is unknown. The learned potential followed up only the first round of those starts, and only where that gave a new or lower form. A hop moves an O or H by over 1.5 Å to another site, or changes what an H is bonded to. It keeps any trapped electrons at every minimum and saddle on its way, and in r²SCAN has a barrier back of at least 0.15 eV. Its barrier is r²SCAN's highest saddle over the start, with no zero-point energy or correction for images. Where it has several, those within 0.1 eV of that one were tested too, and some lower ones, as where its prefactor is large. Its rate adds the waiting time over any of them that lengthens the wait by a quarter or more in some method. An untested one may still be the slowest. A rate is along that one way, and counts no time in any minimum but the start. A hop's end may fall further. A single hop may be undone, so these aren't the activation energies of diffusion. Climbing-image nudged elastic bands (NEBs) ran towards the likeliest neighbouring minima. A saddle was sought at each hump, and any that converged was relaxed down both sides, until saddles, or NEBs with no hump, joined the two ends, or a few rounds had run. The lowest hops found are given, with each sort of end in turn. Rates are from harmonic transition-state theory with quantum modes and no thermal expansion, times Skodje and Truhlar's tunnelling factor for a parabolic barrier. A prefactor is one saddle's rate divided by exp(−barrier/kT), so it includes the zero-point energy, which the barrier leaves out. Every method's rate has r²SCAN's prefactor, in which any other mode within 15 cm⁻¹ of zero counts as 15. The modes are the whole cell's, at the lower cutoff. Structures and charges are r²SCAN's. A metal counts as bonded to O and to H within 2.65 and 2.45 Å for In and 2.55 and 2.3 Å for Ti. A bond to O is broken or made if it passes that by 0.15 Å on both sides. Coordinates are in Å from the O, the vacant site, the H or the middle of two H.", "film's_making": "The film is modelled by 6 cubic and periodic cells of 155 atoms, with no surface and no hydrogen of their own. They're fully oxidised (In at +3, Ti at +4), so no cation dopes them, and they have no carriers. A learned potential cooled each from a melt, at 30 K/ps from 1,900 to 700 K, at no pressure. Its cations began mixed at random, and cells so small can't show whether they would separate. 1 more of this film's cells was dropped for beginning to crystallise. r²SCAN relaxed the cells to zero pressure, though a cube keeps a shear stress, mostly of 1 to 2 GPa, and aged them: it put a vacancy (neutral, and +2) or a proton at each O, or a hydride beside each metal atom, relaxed, undid that and relaxed again, and kept forms that were over 0.04 eV lower with no O–O or metal–metal bond. A wider search can still find lower ones. A sputtered or ALD film isn't made so, and its structure may differ.", "known_errors": "A random sample of defects was repeated, across some tens of amorphous oxides of In or Sn with various other cations. At the same structures, 55 r²SCAN barriers differed in VASP by 0.04 eV (root mean square; 5% of their mean). Against the RPA at the same structures, 227 barriers differed by 14% of their mean in r²SCAN, 8% in HSE06, 7% in DD-PBE0 and 18% in HISS (root mean squares). On average r²SCAN's were 7% lower, and HISS's 7% higher. The following tests are of the same methods in amorphous In–Ga–Zn oxides, and not in this film. At 34 sites r²SCAN's search was repeated with twice the effort and another seed. Of their 50 lowest barriers, 37 stayed within 0.05 eV. The rest moved by a median of 24%, and three several-fold, mostly as the defect began in another form. At the full cutoff and with opposite finite differences, 12 hops' r²SCAN prefactors moved by 0.08 of a decade (root mean square; 20%), but the harmonic approximation itself wasn't tested. Converged again in cells eight times as large, in r²SCAN at the lower cutoff, 61 barriers moved by 0.10 eV (root mean square; 12% of their mean), and most where the defect rearranges the film widely. Nine more had saddles whose filled level lay over r²SCAN's conduction edge or within 0.3 eV of it, and at least four of those ionised. Even with their electrons kept at the defect, the nine fell by 25% on average (17% in HSE06 at those structures), and two by over 75%.", "lab_check": "Nothing that this method gives for defects in this film has been checked against measurements. Against six measured amorphous oxides with Sn or Mg, HSE06's gaps were on average 31% too narrow, and HISS's and DD-PBE0's 12 and 15% off (root mean squares). What follows is of the same method in oxides of In, Ga and Zn alone. We found no measured barrier or rate that is known to be this defect's, so these values are unchecked. Models of films' anneals and transistors' drift that were built on like calculations have missed their tests against measurements.", "cell": {"atoms": "In50 Ti10 O95", "side_Å": 12.61, "film's_density_g/cm³": 6.37}, "site": "cell 5, site 91 (In2Ti), an O that was chosen at random, apart from its cell's others", "charges": [{"charge": "+1", "start": {"vacant_O_site_in_the_perfect_film": {"its_metals_(and_how_many_O_each_has)": "Ti at 1.77 Å (4 O), In at 2.17 Å (6 O), In at 2.18 Å (6 O)", "Bader_charge_e": -1.2, "electron's_potential_energy_over_the_mean_at_O_eV": -0.01}, "hydrogen_is": "H on metal", "hydrogen": [{"nearest_O_Å": 2.464, "its_metals": "Ti at 1.84 Å (5 O), In at 2.12 Å (5 O), In at 2.18 Å (5 O)", "Bader_charge_e": -0.52}]}, "search": "36 relaxations at neighbouring places, 20 NEBs and 26 saddles", "ionising": "It can give electrons to the conduction band, as it becomes a hydroxyl. In r²SCAN the lowest such way found has its top 1.57 eV over the start. That is only an upper bound, and has no rate, since the band lies well over its true edge at this k-point.", "hops": [{"hop": "H moves among the metals", "saddles_on_the_way": 2, "at_the_highest": "a rearrangement on the way", "H_moves_Å": [3.04], "film's_change": {"furthest_move": "O by 0.75 Å", "move_over_0.5_Å": "2 O", "bonds_broken": "1 In–O", "bonds_made": "2 In–O and 1 Ti–O"}, "saddle": {"its_unstable_mode_moves_most": "H", "hydrogen": [{"nearest_O_Å": 2.196, "its_metals": "Ti at 1.92 Å (5 O), Ti at 2.15 Å (5 O)", "Bader_charge_e": -0.52}], "atoms_within_3.5_Å_of_the_moving_H_xyz": "H 0.00 0.00 0.00; Ti -1.63 0.86 0.54; Ti 1.14 1.12 1.44; O -0.10 2.19 0.16; O -0.54 0.66 2.18; O -2.32 -0.71 -0.01; O 1.05 -2.13 -0.78; O 2.25 -0.37 1.21; In -1.05 -2.34 -0.44; In -0.40 1.78 -2.06; O 1.17 0.62 -2.60; O -0.35 -2.59 1.61; O -2.32 1.77 -1.09; In 2.46 -0.75 -1.79; In 1.85 -2.57 1.24; In -1.10 -1.24 3.06", "imaginary_wavenumber_cm⁻¹": 197}, "end": {"hydrogen_is": "H on metal", "hydrogen": [{"nearest_O_Å": 2.31, "its_metals": "Ti at 1.97 Å (5 O), In at 2.06 Å (5 O), In at 2.26 Å (5 O)", "Bader_charge_e": -0.53}]}, "end_over_the_start_eV": {"r²SCAN": 0.87, "HSE06": 0.9, "DD-PBE0": 0.91, "HISS": 0.96, "HSE06, relaxed": 0.9}, "barrier's_range_across_methods": {"eV": 0.22, "percent_of_their_mean": 16}, "zero-point_change_eV": -0.07, "other_saddles_that_slow_it": [{"over_r²SCAN's_highest_eV": {"r²SCAN": -0.02, "HSE06": -0.07, "DD-PBE0": -0.07, "HISS": -0.11}, "imaginary_wavenumber_cm⁻¹": 183, "zero-point_change_eV": -0.05, "prefactor_THz": {"100 °C": 66.0, "250 °C": 56.0, "400 °C": 52.0}}], "rates": {"100 °C": {"prefactor_THz": 61.0, "log10_of_the_rate_per_second": {"r²SCAN": -3.8, "HSE06": -4.8, "DD-PBE0": -4.8, "HISS": -6.6, "HSE06, relaxed": -4.8}, "range_in_decades": 2.8, "H's_rate_over_D's": 1.2}, "250 °C": {"prefactor_THz": 44.0, "log10_of_the_rate_per_second": {"r²SCAN": 1.0, "HSE06": 0.3, "DD-PBE0": 0.4, "HISS": -0.9, "HSE06, relaxed": 0.4}, "range_in_decades": 1.9, "H's_rate_over_D's": 1.1}, "400 °C": {"prefactor_THz": 38.0, "log10_of_the_rate_per_second": {"r²SCAN": 3.7, "HSE06": 3.2, "DD-PBE0": 3.2, "HISS": 2.3, "HSE06, relaxed": 3.2}, "range_in_decades": 1.5, "H's_rate_over_D's": 1.1}}, "notes": ["Its rates, and H's over D's (in r²SCAN), count the other saddle given too, while the barrier and the prefactor beside them are those of r²SCAN's highest alone. A height over it is from single points at both saddles, as the search left them, with spin tested only at a narrow gap. Relaxed HSE06 takes HSE06's."]}, {"hop": "from H on metal to a hydroxyl", "saddles_on_the_way": 2, "H_moves_Å": [1.82], "film's_change": {"furthest_move": "In by 0.91 Å", "move_over_0.5_Å": "2 In and 1 O", "bonds_broken": "3 In–O and 1 Ti–O", "bonds_made": "2 In–O"}, "saddle": {"its_unstable_mode_moves_most": "H", "hydrogen": [{"nearest_O_Å": 1.3, "next_O_Å": 2.62, "between_those_O_Å": 2.93, "nearest_O's_metals": "In at 2.12 Å (6 O), In at 2.20 Å (6 O), In at 2.27 Å (5 O)", "its_metals": "In at 2.16 Å (4 O), Ti at 2.23 Å (4 O), In at 2.42 Å (6 O)", "Bader_charge_e": -0.03}], "imaginary_wavenumber_cm⁻¹": 1375}, "end": {"hydrogen_is": "a hydroxyl", "hydrogen": [{"nearest_O_Å": 0.99, "next_O_Å": 2.66, "between_those_O_Å": 2.93, "nearest_O's_metals": "In at 2.15 Å (6 O), In at 2.21 Å (6 O), In at 2.25 Å (5 O)", "Bader_charge_e": 0.49}], "trapped_electrons": {"of_the_highest_filled_level": "Ti with 4 O has 20% (and gains 0.21 e), In with 4 O has 18% (and gains 0.74 e)", "closest_of_those_metals": "Ti–In at 2.91 Å, against 3.51 in the perfect film"}}, "end_over_the_start_eV": {"r²SCAN": 1.15, "HSE06": 0.96, "DD-PBE0": 0.97, "HISS": 1.08, "HSE06, relaxed": 0.93}, "barrier's_range_across_methods": {"eV": 0.2, "percent_of_their_mean": 14}, "zero-point_change_eV": -0.04, "rates": {"100 °C": {"prefactor_THz": 95.0, "log10_of_the_rate_per_second": {"r²SCAN": -5.9, "HSE06": -4.6, "DD-PBE0": -4.7, "HISS": -7.1, "HSE06, relaxed": -4.5}, "range_in_decades": 2.7, "H's_rate_over_D's": 4.1}, "250 °C": {"prefactor_THz": 35.0, "log10_of_the_rate_per_second": {"r²SCAN": -0.6, "HSE06": 0.3, "DD-PBE0": 0.2, "HISS": -1.5, "HSE06, relaxed": 0.4}, "range_in_decades": 1.9, "H's_rate_over_D's": 2.3}, "400 °C": {"prefactor_THz": 25.0, "log10_of_the_rate_per_second": {"r²SCAN": 2.4, "HSE06": 3.1, "DD-PBE0": 3.0, "HISS": 1.7, "HSE06, relaxed": 3.2}, "range_in_decades": 1.5, "H's_rate_over_D's": 1.8}}}, {"hop": "from H on metal to a hydroxyl", "saddles_on_the_way": 1, "H_moves_Å": [2.09], "film's_change": {"furthest_move": "In by 0.93 Å", "move_over_0.5_Å": "1 In, 1 Ti and 1 O", "bonds_broken": "2 In–O and 1 Ti–O", "bonds_made": "1 In–O"}, "saddle": {"its_unstable_mode_moves_most": "H", "hydrogen": [{"nearest_O_Å": 1.261, "next_O_Å": 2.56, "between_those_O_Å": 3.07, "nearest_O's_metals": "In at 2.17 Å (6 O), Ti at 2.26 Å (5 O), In at 2.44 Å (7 O), In at 2.44 Å (6 O)", "Bader_charge_e": -0.06}], "imaginary_wavenumber_cm⁻¹": 1135}, "end": {"hydrogen_is": "a hydroxyl", "hydrogen": [{"nearest_O_Å": 0.98, "next_O_Å": 2.57, "between_those_O_Å": 2.99, "nearest_O's_metals": "In at 2.12 Å (6 O), In at 2.31 Å (7 O), In at 2.33 Å (6 O)", "Bader_charge_e": 0.47}], "trapped_electrons": {"of_the_highest_filled_level": "Ti with 4 O has 29% (and gains 0.36 e), In with 4 O has 16% (and gains 0.63 e)", "closest_of_those_metals": "Ti–In at 3.07 Å, against 3.51 in the perfect film"}}, "end_over_the_start_eV": {"r²SCAN": 1.17, "HSE06": 0.81, "DD-PBE0": 0.83, "HISS": 0.75, "HSE06, relaxed": 0.82}, "barrier_eV": {"HSE06": 1.45, "DD-PBE0": 1.46, "HISS": 1.58, "HSE06, relaxed": 1.44}, "barrier's_range_across_methods": {"eV": 0.14, "percent_of_their_mean": 9}, "zero-point_change_eV": -0.04, "rates": {"100 °C": {"prefactor_THz": 68.0, "log10_of_the_rate_per_second": {"r²SCAN": -6.8, "HSE06": -5.8, "DD-PBE0": -5.9, "HISS": -7.5, "HSE06, relaxed": -5.7}, "range_in_decades": 1.9, "H's_rate_over_D's": 2.7}, "250 °C": {"prefactor_THz": 36.0, "log10_of_the_rate_per_second": {"r²SCAN": -1.1, "HSE06": -0.4, "DD-PBE0": -0.5, "HISS": -1.7, "HSE06, relaxed": -0.4}, "range_in_decades": 1.3, "H's_rate_over_D's": 1.8}, "400 °C": {"prefactor_THz": 28.0, "log10_of_the_rate_per_second": {"r²SCAN": 2.0, "HSE06": 2.6, "DD-PBE0": 2.5, "HISS": 1.6, "HSE06, relaxed": 2.6}, "range_in_decades": 1.0, "H's_rate_over_D's": 1.6}}}]}], "note_on_the_runs": "A run of rough relaxations has up to four, with the time of all and the steps of the longest.", "run_times": ["rough r²SCAN relaxations of a search, in our DFT code, 9 runs (155 atoms): 455 to 3,307 s each on 4 vCPUs (AMD EPYC, Intel Xeon).", "rough r²SCAN bands, with their saddles and descents, in our DFT code, 20 runs (155 atoms): 248 to 3,327 s each on 4 vCPUs (AMD EPYC, Intel Xeon).", "r²SCAN saddle search and single point, in our DFT code, 5 runs (155 atoms): 232 to 554 s each on 8 vCPUs (AMD EPYC).", "single points in HSE06, DD-PBE0, HISS, with the search for lower states, in our DFT code, 4 runs (155 atoms): 42 to 206 s each on one H100.", "HSE06 saddle search and single point, in our DFT code, 2 runs (155 atoms): 32 to 33 s each on one H100.", "r²SCAN relaxation and single point, in our DFT code, 3 runs (155 atoms): 330 to 600 s each on 8 vCPUs (AMD EPYC).", "HSE06 relaxation and single point, in our DFT code, 2 runs (155 atoms): 22 to 24 s each on one H100.", "the whole cell's rough r²SCAN force constants, by finite differences, in our DFT code, 5 runs (155 atoms): 163 to 181 s each on one H100.", "single points in HSE06, DD-PBE0, HISS, with the search for lower states, in our DFT code, 2 runs (155 atoms): 2,569 to 7,431 s each on 32 vCPUs (AMD EPYC, Intel Xeon).", "HSE06 saddle search and single point, in our DFT code (155 atoms): 1,820 s on 16 vCPUs (Intel Xeon).", "HSE06 relaxation and single point, in our DFT code (155 atoms): 609 s on 16 vCPUs (Intel Xeon).", "single points in r²SCAN, HSE06, DD-PBE0, HISS, with the search for lower states, in our DFT code, 2 runs (155 atoms): 50 to 77 s each on one H100."]}